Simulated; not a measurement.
{"formula": "Gd6C2O3N", "space_group": "C2/m", "property": "magnetic ground state among collinear orders", "method": {"name": "r²SCAN", "program": "dft", "known_error": "On compounds whose moments are Gd's in our tests, it told rightly whether a magnet has a net moment or is an antiferromagnet in 74 of 88, and gave a net moment to 14 of the 68 antiferromagnets. Its competing phases and elements may have used any of our builds. Put on one zero, their energies agreed within 0.13 meV per atom in nine of ten, but about one magnetic run in fifty ended in another state."}, "notes": ["The moments are spins alone, and a site's is that within a sphere whose radius is about 0.4 of its atom's shortest bond.", "A label such as Gd1 counts that element's sites, in the structure's order.", "r²SCAN can choose the wrong magnetic order in a metal."], "caution": "Some of these results are doubtful; see the notes after them.", "values": {"magnetic_order": "antiferromagnetic", "kind_of_order_is_decided_in_this_method": true, "net_moment_μB_per_formula_unit": 0.0, "site_moments_μB": {"Gd1": [6.94, -6.94], "Gd2": [6.94, -6.94], "C": [0.19, -0.19], "N": [0.13, -0.13]}, "list_of_orders": [{"order": "the ground state's order (spins opposed in none of the Gd1–Gd2 pairs at 3.46 Å, none of the Gd1–Gd1 pairs at 3.46 Å, none of the Gd2–Gd2 pairs at 3.47 Å, all at 3.60 Å, all at 5.04 Å, all of the Gd1–Gd2 pairs at 5.05 Å and all of the Gd1–Gd1 pairs at 5.06 Å)", "energy_meV_per_magnetic_atom": -12.4}, {"order": "spins opposed in none of the Gd1–Gd2 pairs at 3.46 Å, none of the Gd1–Gd1 pairs at 3.46 Å, half of the Gd2–Gd2 pairs at 3.47 Å, half at 3.60 Å, none at 5.04 Å, all of the Gd1–Gd2 pairs at 5.05 Å and none of the Gd1–Gd1 pairs at 5.06 Å", "energy_meV_per_magnetic_atom": -3.7}, {"order": "spins opposed in none of the Gd1–Gd2 pairs at 3.46 Å, none of the Gd1–Gd1 pairs at 3.46 Å, half of the Gd2–Gd2 pairs at 3.47 Å, half at 3.60 Å, all at 5.04 Å, none of the Gd1–Gd2 pairs at 5.05 Å and all of the Gd1–Gd1 pairs at 5.06 Å", "energy_meV_per_magnetic_atom": -2.3}, {"order": "parallel spins", "energy_meV_per_magnetic_atom": 0}, {"order": "spins opposed in none of the Gd1–Gd2 pairs at 3.46 Å, all of the Gd1–Gd1 pairs at 3.46 Å, half of the Gd2–Gd2 pairs at 3.47 Å, half at 3.60 Å, all at 5.04 Å, all of the Gd1–Gd2 pairs at 5.05 Å and all of the Gd1–Gd1 pairs at 5.06 Å", "energy_meV_per_magnetic_atom": 1.5}]}, "structure": {"cell": {"a": 6.132, "b": 10.621, "c": 6.107, "beta": 109.53}, "sites": [["Gd", "4i", 0.2479, 0, 0.242], ["Gd", "8j", 0.2474, 0.3336, 0.2431], ["C", "4g", 0, 0.1666, 0], ["O", "2c", 0, 0, 0.5], ["O", "4h", 0, 0.3323, 0.5], ["N", "2b", 0, 0.5, 0]], "relaxed_in": "r²SCAN", "starting_structure": "a guess, made by putting other elements into another crystal's structure, and relaxing or resizing it with learned potentials"}, "ground_state": {"method": "r²SCAN", "program": "dft", "energy_above_hull_meV_per_atom": 0}, "notes_on_the_results": {"notes": ["By their coarse meshes of k-points, the list's energies can be several meV off.", "Spins are parallel out to 3.54 Å, and opposed in all of the Gd2–Gd2 pairs at 3.60 Å and in all of the Gd1–Gd2 pairs at 3.60 Å. The spins form (001) layers 2.8 to 3.0 Å apart, two up and two down. The pairs that O or N bridges at over 140° are Gd–N–Gd at 4.95 Å (180°), all parallel; and Gd–O–Gd at 5.05 Å (179 to 180°), all opposed.", "This is the lowest state found from 26 collinear starts. The list's distances and energies, per Gd, are from rougher runs with fewer k-points, on the structure relaxed from parallel spins. With the full k-points, and relaxed only where that promised a gain, this state lies 13.1 meV per Gd below parallel spins. Relaxing this order promised next to no gain, so its structure is the one to which the parallel start relaxed. The list leaves out further states, from +0.6 up."]}}